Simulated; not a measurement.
{"formula": "GdRuO3", "space_group": "Pnma", "property": "magnetic ordering temperature, exchange couplings and magnons", "method": {"name": "r²SCAN fit to collinear orders' energies, with a classical Monte Carlo", "program": "The DFT code and UppASD 6.0.2", "known_error": "On insulators in our tests, it came within a quarter of the measured ordering temperature for 8 of 17, and was mostly too high."}, "notes": ["These values belong to the calculated collinear order, which may well not be the real one, and another order would have others.", "The couplings are from the energies of collinear orders, with the relaxed crystal held. 24 runs were made, in cells of up to 40 atoms. The k-meshes have 36 to 72 points. The order's distortion, which is averaged out of the structure, is left out of these runs too. It lowers the calculated order, so the model can understate that order's stability and its ordering temperature.", "The Curie–Weiss temperature is much rougher than an ordering temperature, and can have the wrong sign where couplings compete.", "A coupling's neighbours are the number of such pairs that an atom of its first site has, on average.", "The remaining notes are on the crystal's structure and ground state.", "r²SCAN can choose the wrong magnetic order, or give one to a crystal that really has none."], "caution": "Some of these results are doubtful; see the notes after them.", "structure": {"cell": {"a": 5.944, "b": 7.57, "c": 5.205}, "sites": [["Gd", "4c", 0.0794, 0.25, 0.4679], ["Ru", "4a", 0, 0, 0], ["O", "4c", 0.4464, 0.25, 0.6222], ["O", "8d", 0.1898, 0.555, 0.6795]], "relaxed_in": "r²SCAN", "starting_structure": "a guess, made by putting other elements into another crystal's structure, and relaxing or resizing it with learned potentials"}, "values": {"neel_temperature_K": null, "mean_field_temperature_K": null, "curie_weiss_temperature_K": 3.7, "model_keeps_the_order": null, "magnon_bandwidth_meV": null, "mean_spins_with_what_they_induce_μB": {"Gd": 7.0, "Ru": 1.0}, "chief_couplings": [{"pair": "Gd–Ru", "distance_Å": 3.12, "neighbours": 2, "spins": "half opposed", "J_meV": -1.2}, {"pair": "Gd–Ru", "distance_Å": 3.14, "neighbours": 2, "spins": "half opposed", "J_meV": -3.5}, {"pair": "Gd–Ru", "distance_Å": 3.93, "neighbours": 2, "spins": "half opposed", "J_meV": 1.7}, {"pair": "Gd–Ru", "distance_Å": 5.93, "neighbours": 2, "spins": "half opposed", "J_meV": -1.3}, {"pair": "Ru–Ru", "distance_Å": 3.78, "neighbours": 2, "spins": "opposed", "J_meV": -12.2}, {"pair": "Ru–Ru", "distance_Å": 3.95, "neighbours": 4, "spins": "parallel", "J_meV": 4.9}, {"pair": "Ru–Ru", "distance_Å": 5.47, "neighbours": 4, "spins": "opposed", "J_meV": 1.3}, {"pair": "Ru–Ru", "distance_Å": 5.47, "neighbours": 4, "spins": "opposed", "J_meV": 0.9}, {"pair": "Gd–Gd", "distance_Å": 5.94, "neighbours": 2, "spins": "parallel", "J_meV": 1.7}]}, "ground_state": {"method": "r²SCAN", "program": "dft", "energy_above_hull_meV_per_atom": 65, "magnetic_order": "antiferromagnetic", "kind_of_order_is_decided_in_this_method": false}, "notes_on_the_results": {"notes": ["They are fitted to E = −Σ J e·e over pairs of unit vectors, so a positive J favours parallel spins. There are 16 couplings, out to 5.9 Å, which take in those of longer bonds. Of the couplings, 7 are too small to tell from none, and taken as none. The fit has no separate term for one bond within that reach, at 5.94 Å, so its coupling is either missing or taken in by others. The fit misses the energies by 0.81 meV per spin, where those energies span 24 meV per spin. So large a misfit could hide weak couplings that matter, so the results are rough.", "All of one atom's couplings add up to: Gd +3.37, Ru +35.0 meV. In such a sum each counts as positive where it favours this order. In the model, parallel spins lie 12 meV per spin above this order, with the structure held.", "Cooled in UppASD, the model ends in a spiral or canted state, 0.61 meV per spin below this order. That gain is 5.9% of the cooled state's energy. In that state the Gd–Ru pairs at 3.14 Å that are parallel in this order have a mean cosine of −0.28, and the Gd–Ru pairs at 3.14 Å that are opposed in this order have a mean cosine of −0.28. The gain is under twice what the fit misses its own energies by, so it doesn't show which state is really lower.", "In a classical Monte Carlo (UppASD) the cooled state orders at 8.2 K, against 135 K in mean field. Since that state isn't the collinear order that was calculated, neither of its temperatures is given as a value.", "With the same couplings, quantum spins that all had one S would have mean-field and Curie–Weiss temperatures (S + 1)/S times as large as these classical ones. But the model's moments differ in size, and if the real spins do too, no such factor holds.", "The remaining notes are on the crystal's structure and ground state.", "The magnetic order is undecided, since the lowest states are too close to rank with confidence.", "In its magnetic order, a distortion shifts atoms by up to 0.01 Å, which is averaged out in the structure that is given.", "Without a U, the gap in r²SCAN of a compound with moments on an open d shell can be several times too narrow.", "The ground state leaves out spin–orbit coupling, which is strong on Ru, and can change or remove the moments, and with them the order and any gap."]}, "run_times": {"this_property": ["r²SCAN single point, 22 runs (spin-polarised): from 14 s (20 atoms, 72 k-points) to 45 s (40 atoms, 54 k-points) on 16 vCPUs (AMD EPYC), summing to 8.6 min.", "r²SCAN single point, 2 runs (20 atoms, 72 k-points, spin-polarised): 34 to 45 s each on 4 vCPUs (AMD EPYC).", "UppASD, classical Heisenberg Monte Carlo temperature scan with the model's ground state (8 spins and 64 couplings per cell, supercells of some thousands of spins): 49 s on 16 vCPUs (AMD EPYC).", "Together these used 2.6 vCPU-hours."]}}